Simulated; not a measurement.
{"formula": "InMo6Te6", "space_group": "C2/m", "property": "Bader charges", "method": {"name": "r²SCAN+rVV10, with Bader's analysis of the density", "program": "our DFT code", "known_error": "In our tests on over 100 crystals, our DFT code's and VASP's mean charges of an element differed by 0.01 e in the median, and by about 0.3 e at most, in perchlorates, where our DFT code's match a calculation with all the electrons."}, "notes": ["Sites are numbered by element in the order of the structure's list, and are given only where an element's atoms differ by 0.05 e or more.", "A Bader charge is not an oxidation state: in a salt it's usually smaller, and in an alloy it also counts how the atoms share the space.", "Our own script averages the atoms' charges, and gives any maximum of the density on a bond between two like atoms of a non-metal or metalloid to those atoms.", "Electrons between the atoms, as in an electride, count as an atom's unless the density has a maximum there.", "The values leave out spin–orbit coupling."], "structure": {"cell": {"a": 17.702, "b": 4.571, "c": 9.209, "beta": 111.66}, "sites": [["In", "2a", 0, 0, 0], ["Mo", "4i", 0.161, 0, 0.3987], ["Mo", "4i", 0.2786, 0, 0.6799], ["Mo", "4i", 0.3133, 0, 0.4244], ["Te", "4i", 0.1157, 0, 0.6589], ["Te", "4i", 0.1936, 0, 0.1191], ["Te", "4i", 0.4442, 0, 0.7165]], "relaxed_in": "r²SCAN+rVV10", "starting_structure": "a guess, made by putting other elements into another crystal's structure, and relaxing or resizing it with learned potentials"}, "values": {"mean_charges_e": {"In": 0.6, "Mo": 0.47, "Te": -0.57}, "charges_of_unlike_sites_e": {"Te1": -0.54, "Te2": -0.56, "Te3": -0.62}, "mean_basin_volumes_Å3": {"In": 28.0, "Mo": 15.3, "Te": 37.7}}, "ground_state": {"method": "r²SCAN+rVV10", "program": "our DFT code", "energy_above_hull_meV_per_atom": 15, "magnetic_order": "none"}, "run_times": {"this_property": ["Our DFT code, r²SCAN+rVV10 single point with Bader charges (13 atoms, 288 k-points): 27 s on 16 vCPUs (AMD EPYC)."]}}